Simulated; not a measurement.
{"material": "amorphous Si₉₄Al₆ oxynitride with 8% N", "family": "silicate, aluminate and oxynitride glasses", "design": {"Al": 6, "Mg": 0, "Sr": 0, "La": 0, "Y": 0, "Sc": 0, "Ta": 0, "Ti": 0, "nitrogen": 8}, "nominal_atomic_percent": {"Si": 32.48, "Al": 2.07, "O": 60.21, "N": 5.24}, "method": "One small cell of this glass, which a learned potential quenched from the melt. r²SCAN in the DFT code relaxed the atoms without spin, in a cell whose volume the potential had set, and HSE06 was run on the result. A gap lies between a cell's highest filled and lowest empty levels at Γ, so tail and defect states count. The formation energy is from the elements' crystals and O₂ and N₂ molecules, with no correction. The quench is many orders of magnitude faster than any real melt's, and the glass has no hydrogen or pores, so a deposited film may be denser or lighter. This composition may crystallise, unmix or lose nitrogen when it is really melted.", "check_against_measurements": "None of these values has been checked against measurements.", "atoms_in_the_cell": {"Al": 2, "N": 4, "O": 49, "Si": 26}, "shows_crystalline_order": false, "formation_energy_ev_per_atom": -2.744, "r2scan_gap_ev": 3.583, "hse06_gap_ev": 4.606, "relaxation": {"converged": true, "steps": 5, "energy_change_ev": -0.119, "largest_force_left_ev_per_angstrom": 0.04}, "structure_from_the_learned_potential": {"cubic_cell_side_angstrom": 10.559, "positions_angstrom": {"Al": [[8.603, 5.432, 9.194], [7.31, 7.409, 6.935]], "N": [[8.081, 9.131, 7.238], [9.158, 5.866, 3.205], [0.5, 3.84, 3.416], [8.684, 3.614, 5.129]], "O": [[7.922, 6.819, 5.436], [4.356, 4.631, 9.432], [8.092, 1.094, 5.939], [3.482, 1.696, 9.658], [1.795, 1.839, 4.979], [6.199, 2.793, 9.902], [1.784, 8.565, 4.776], [9.814, 2.245, 1.483], [7.603, 8.224, 3.214], [0.147, 8.195, 6.935], [7.605, 1.292, 0.766], [5.972, 0.025, 6.852], [1.859, 5.919, 1.961], [0.999, 1.813, 10.205], [8.651, 6.965, 8.244], [10.468, 5.103, 5.708], [9.219, 4.315, 8.019], [6.138, 2.657, 5.011], [7.824, 3.842, 1.875], [2.889, 3.506, 3.063], [3.383, 7.574, 0.883], [4.474, 4.618, 5.72], [2.08, 3.695, 8.583], [8.531, 8.547, 0.801], [9.259, 5.432, 0.281], [0.659, 7.819, 0.682], [5.94, 3.556, 7.51], [0.302, 10.504, 5.812], [5.801, 8.655, 1.323], [5.746, 0.239, 9.879], [10.032, 9.06, 9.287], [3.845, 10.19, 8.227], [3.823, 9.917, 5.578], [7.813, 1.007, 8.577], [6.905, 5.249, 9.308], [1.755, 1.208, 7.689], [10.48, 2.516, 6.683], [9.853, 8.35, 4.426], [10.528, 10.299, 0.978], [5.696, 6.785, 7.03], [3.664, 10.035, 0.534], [7.138, 6.387, 1.482], [1.473, 1.39, 2.341], [7.944, 1.692, 3.349], [3.825, 8.954, 3.101], [3.184, 5.964, 7.484], [3.921, 7.189, 5.164], [2.059, 5.969, 9.875], [4.171, 1.876, 6.535]], "Si": [[8.399, 5.361, 1.66], [1.821, 4.674, 2.865], [3.389, 8.649, 4.654], [4.398, 0.254, 6.798], [7.542, 0.167, 7.167], [1.62, 2.455, 3.525], [4.373, 6.153, 6.357], [10.049, 8.906, 0.332], [0.933, 1.348, 6.298], [2.921, 5.077, 8.822], [8.258, 2.275, 1.871], [7.71, 2.252, 4.864], [8.631, 7.316, 4.098], [0.38, 8.906, 5.483], [4.194, 8.824, 1.51], [9.437, 8.411, 7.943], [5.132, 3.177, 6.167], [5.851, 4.107, 9.041], [6.892, 1.352, 9.883], [7.24, 7.997, 1.656], [2.053, 2.126, 9.009], [9.758, 4.65, 4.271], [1.965, 6.887, 0.624], [9.666, 3.899, 6.561], [0.441, 1.265, 1.061], [4.155, 0.22, 9.729]]}}, "structure_relaxed_by_dft": {"cubic_cell_side_angstrom": 10.559, "positions_angstrom": {"Al": [[8.633, 5.44, 9.189], [7.309, 7.402, 6.937]], "N": [[8.089, 9.137, 7.225], [9.147, 5.879, 3.194], [0.477, 3.81, 3.431], [8.658, 3.608, 5.128]], "O": [[7.963, 6.808, 5.454], [4.387, 4.66, 9.426], [8.094, 1.095, 5.92], [3.479, 1.689, 9.685], [1.811, 1.845, 5.007], [6.231, 2.82, 9.901], [1.777, 8.581, 4.784], [9.826, 2.242, 1.52], [7.589, 8.207, 3.231], [0.142, 8.194, 6.929], [7.639, 1.289, 0.743], [5.975, 0.043, 6.855], [1.817, 5.903, 1.944], [1.0, 1.815, 10.227], [8.666, 6.967, 8.229], [10.451, 5.1, 5.681], [9.217, 4.314, 8.008], [6.112, 2.641, 5.011], [7.858, 3.852, 1.855], [2.852, 3.476, 2.995], [3.386, 7.564, 0.913], [4.448, 4.603, 5.71], [2.103, 3.699, 8.619], [8.534, 8.534, 0.818], [9.292, 5.445, 0.276], [0.655, 7.816, 0.682], [5.948, 3.589, 7.502], [0.291, 10.516, 5.828], [5.801, 8.649, 1.343], [5.758, 0.251, 9.875], [10.029, 9.056, 9.288], [3.849, 10.194, 8.238], [3.824, 9.916, 5.596], [7.815, 1.022, 8.554], [6.931, 5.269, 9.319], [1.749, 1.215, 7.712], [10.474, 2.524, 6.678], [9.85, 8.376, 4.417], [10.522, 10.286, 0.982], [5.699, 6.75, 7.02], [3.672, 10.022, 0.537], [7.146, 6.388, 1.449], [1.469, 1.346, 2.358], [7.92, 1.699, 3.331], [3.821, 8.947, 3.114], [3.177, 5.96, 7.479], [3.914, 7.195, 5.171], [2.075, 5.976, 9.871], [4.173, 1.882, 6.56]], "Si": [[8.413, 5.377, 1.637], [1.75, 4.612, 2.763], [3.381, 8.655, 4.673], [4.404, 0.258, 6.813], [7.548, 0.171, 7.152], [1.613, 2.422, 3.544], [4.367, 6.142, 6.351], [10.038, 8.899, 0.33], [0.925, 1.357, 6.32], [2.954, 5.083, 8.823], [8.252, 2.28, 1.86], [7.682, 2.246, 4.85], [8.636, 7.327, 4.114], [0.368, 8.914, 5.49], [4.198, 8.825, 1.529], [9.438, 8.411, 7.937], [5.132, 3.181, 6.176], [5.879, 4.133, 9.035], [6.909, 1.369, 9.861], [7.24, 7.987, 1.673], [2.06, 2.13, 9.033], [9.712, 4.649, 4.261], [1.965, 6.894, 0.62], [9.654, 3.911, 6.548], [0.44, 1.252, 1.073], [4.167, 0.222, 9.735]]}}, "run_times": ["a learned potential's quench at 7 K/ps in LAMMPS, 4 melts to a run, 4 runs (399 to 402 atoms): 3,633 to 4,667 s each on 4 vCPUs (AMD EPYC).", "a learned potential's quench of 6 small cells in LAMMPS (81 atoms): 297 s on 4 vCPUs (AMD EPYC).", "r²SCAN relaxation, 6 runs (81 atoms): 27 to 55 s each on 16 vCPUs (Intel Xeon).", "r²SCAN single point, 6 runs (81 atoms): 9 to 14 s each on 16 vCPUs (Intel Xeon).", "HSE06 single point, 6 runs (81 atoms): 18 to 41 s each on 16 vCPUs (Intel Xeon)."]}